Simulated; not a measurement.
{"property": "how strain changes a point defect's energies", "host": "quartz-type GeO2", "formula": "GeO2", "defect": "Al on a site of Ge paired with Al on a site of Ge", "symbol": "Al_Ge–Al_Ge", "method": "Plane-wave PAW DFT, in a supercell of 126 sites with one k-point away from Γ, Gaussian smearing of 0.01 eV and no symmetry, at 0 K and without vibrations, dispersion or spin–orbit coupling. Each charge starts from its own lowest site, structure and spin, which a search of many sites, rebonded shapes and random moves had found in r²SCAN and HSE06, without strain and with an older build. HSE06 relaxed the atoms to 0.005 eV/Å without strain, and to 0.01 at each strain of the series. DD-r²SCAN and r²SCAN each moved the atoms again, without strain. Each method has its own lattice and elastic constants, and its cutoff's middle is 510 eV in HSE06, 570 eV in DD-r²SCAN and 570 eV in r²SCAN. DD-r²SCAN is a dielectric-dependent global hybrid on r²SCAN, whose 33.9% of exact exchange is the inverse of r²SCAN's optical permittivity. Each relaxed cell was searched for lower electronic states, with an open shell's net spin held. A strained one starts from the unstrained structure and magnetic order, so another form may come lower under strain. Dipoles come from the stress less the perfect supercell's, averaged over the defect's own symmetry. Charged formation energies have Kumagai and Oba's correction, with r²SCAN's static permittivity and its slope in the strain. Their dipoles take the band edge's own slope, in place of the program's estimated offset.", "known_error": "Against measurements, and as a share of their mean size, HSE06 missed the volumes of 12 dopants in Si, Ge, GaAs and diamond by 20% on average, the pressure shifts of 16 levels in Si, Ge, GaAs and InP by 19%, and the traceless dipoles of 6 defects in Si and diamond by 26%, with every clear sign right. Most of those levels' shifts are largely the band's own. No other host was checked, and so no oxide or nitride.", "definitions": "Strain and stress are positive in tension. The conventional cell's a lies along x and its b in the plane of x and y, and tensors are listed as xx, yy, zz, yz, xz and xy. The elastic dipole is minus the formation energy's slope in the strain, with the atoms' chemical potentials fixed. The relaxation volume is that energy's slope in the pressure, where 1 Å³ is 6.24 meV/GPa. It's the crystal's change of volume at a fixed number of sites. An atom's listed neighbours are only its nearest, and may leave out bonds that are over about a tenth longer. A charged defect's values depend on where its electrons go, and have the Fermi level tied to the valence band's top unless they name the conduction band. Where a strain splits either edge, dipoles and slopes take its mean, while the series takes the highest valence state and the lowest conduction one. Under biaxial strain the crystal is a film on the named plane with a free face, and under uniaxial stress a bar along the named direction with free sides, both by linear elasticity. Slopes are for the printed orientation under each equivalent plane or direction. The series takes at each sign the one that lowers the energy most, as if the defect could turn. Each charge is oriented and turned by itself, so the difference of two charges' printed slopes needn't be a level's. The values hold only for the printed form and its copies under the host's symmetry. Any form on an unlike site or along an unlike bond wasn't strained, though it can lie close in energy and have slopes of the other sign.", "notes": ["At the charge -2: In the search this pair lay above its separated parts at every Fermi level, so it isn't bound, and would last only while they can't move.", "By the search it can also take the charge +1, at which it wasn't strained.", "All the methods share a supercell and k-point that needn't have the host's symmetry. Where an unpaired electron has nearly equal orbitals to choose from, that can pick one or turn the dipole."], "host_crystal": {"space_group": "P3_121", "a_b_c_Å": {"HSE06": [5.066, 5.066, 5.698], "DD-r²SCAN": [4.996, 4.996, 5.633], "r²SCAN": [4.987, 4.987, 5.675]}, "volume_per_atom_Å3": {"HSE06": 14.07, "DD-r²SCAN": 13.53, "r²SCAN": 13.58}, "bulk_modulus_GPa": {"HSE06": 37, "DD-r²SCAN": 39, "r²SCAN": 40}, "elastic_constants_in_HSE06_GPa": {"C11": 62, "C12": 19, "C13": 22, "C14": -3, "C24": 3, "C33": 99, "C44": 37, "C56": -3, "C66": 22}, "band_gap_eV": {"HSE06": 5.51, "DD-r²SCAN": 7.84, "r²SCAN": 4.22}, "gap_under_pressure_meV_per_GPa": {"HSE06": 56.0, "DD-r²SCAN": 51.3, "r²SCAN": 41.7}, "dipole_to_add_per_unit_charge_for_the_conduction_band_in_HSE06_eV": [2.2, 2.2, 1.5, 0.0, 0.0, 0.0]}, "states": [{"charge": -1, "net_spin_μB": 1, "structure_in_HSE06": {"point_group_within_0.04_Å": "1", "in_words": "One Al has 4 O at 1.72 to 1.83 Å, and lies on a site of Ge, which in the perfect crystal has 4 neighbours at a mean 1.74 Å. One Al has 4 O at 1.72 to 1.84 Å, and lies 0.17 Å from a site of Ge, which in the perfect crystal has 4 neighbours at a mean 1.74 Å. The largest moments, in μB, are 0.84 on O.", "nearest_atoms_Å": ["Al 1.36 -0.29 -0.99", "Al -1.36 0.24 0.99", "O 2.91 -0.49 -0.28", "O 0.67 -1.78 -1.51", "O -1.26 -0.84 2.33", "O 1.18 0.92 -2.22", "O -2.19 -0.36 -0.39", "O -1.91 1.78 1.54", "O 0.35 0.45 0.35"]}, "Bader_charges_and_volumes_in_HSE06": "Al +2.58 e and 3.5 Å³; Al +2.58 e and 3.5 Å³; the perfect host's Ge +2.60 e and 7.5 Å³; the perfect host's O -1.30 e and 17.3 Å³", "elastic_dipole_eV": {"HSE06": [3.5, 2.5, 0.7, 1.0, 1.4, 0.0], "DD-r²SCAN": [3.4, 2.1, 0.3, 0.9, 1.4, 0.2], "r²SCAN": [3.1, 1.9, -0.5, 1.1, 1.6, 0.1]}, "relaxation_volume_Å3": {"HSE06": 11.0, "DD-r²SCAN": 9.5, "r²SCAN": 8.1}, "relaxation_volume_with_the_Fermi_level_at_the_conduction_band_Å3": {"HSE06": 2.0, "DD-r²SCAN": 1.3, "r²SCAN": 1.4}, "slopes_of_the_formation_energy": {"meV_per_%_of_biaxial_strain": {"(0 0 1)": {"HSE06": -57, "DD-r²SCAN": -54, "r²SCAN": -52}}, "meV_per_%_of_strain_under_uniaxial_stress": {"[1 0 0]": {"HSE06": -29, "DD-r²SCAN": -29, "r²SCAN": -26}, "[1 1 0]": {"HSE06": -19, "DD-r²SCAN": -19, "r²SCAN": -16}, "[0 1 0]": {"HSE06": -16, "DD-r²SCAN": -11, "r²SCAN": -12}}}}, {"charge": -2, "net_spin_μB": 0, "structure_in_HSE06": {"point_group_within_0.1_Å": "1", "in_words": "One Al has 4 O at 1.70 to 1.77 Å, and lies on a site of Ge, which in the perfect crystal has 4 neighbours at a mean 1.74 Å. A second has the same distances.", "nearest_atoms_Å": ["Al 1.23 -0.25 -0.92", "Al -1.23 0.21 0.92", "O 0.38 0.37 0.41", "O 2.92 -0.49 -0.47", "O -2.20 -0.44 -0.40", "O 0.65 -1.81 -1.52", "O -1.94 1.73 1.46", "O 1.15 0.80 -2.35", "O -1.43 -0.89 2.31"]}, "Bader_charges_and_volumes_in_HSE06": "Al +2.58 e and 3.5 Å³; Al +2.58 e and 3.5 Å³", "elastic_dipole_eV": {"HSE06": [2.5, 1.7, -0.9, -0.1, 0.0, -0.1], "DD-r²SCAN": [2.0, 1.4, -1.9, -0.2, 0.0, -0.1], "r²SCAN": [1.8, 1.2, -2.1, -0.2, -0.1, -0.1]}, "relaxation_volume_Å3": {"HSE06": 6.6, "DD-r²SCAN": 4.3, "r²SCAN": 3.7}, "relaxation_volume_with_the_Fermi_level_at_the_conduction_band_Å3": {"HSE06": -11.4, "DD-r²SCAN": -12.2, "r²SCAN": -9.7}, "slopes_of_the_formation_energy": {"meV_per_%_of_biaxial_strain": {"(0 0 1)": {"HSE06": -47, "DD-r²SCAN": -42, "r²SCAN": -40}}, "meV_per_%_of_strain_under_uniaxial_stress": {"[1 0 0]": {"HSE06": -22, "DD-r²SCAN": -19, "r²SCAN": -18}, "[1 1 0]": {"HSE06": -14, "DD-r²SCAN": -12, "r²SCAN": -10}, "[0 1 0]": {"HSE06": -16, "DD-r²SCAN": -14, "r²SCAN": -13}}}}], "levels": [{"transition": "(-1/-2)", "above_the_valence_band_eV": {"HSE06": 3.13, "DD-r²SCAN": 4.53, "r²SCAN": 2.22}, "growth_of_its_distance_from_the_valence_band_meV_per_GPa": {"HSE06": -28, "DD-r²SCAN": -33, "r²SCAN": -28}, "growth_of_its_distance_from_the_conduction_band_meV_per_GPa": {"HSE06": 84, "DD-r²SCAN": 84, "r²SCAN": 69}}], "agreement_of_the_methods": "Each of the defect's volumes and slopes has 3 methods. Of the 14 that aren't close to zero, they agree on every sign, and their range is a median 19% of the largest size. They agree on the order of the charges' volumes.", "series_in_HSE06": {"hydrostatic_pressure": {"volume_change_%": [-1.5, 0.0, 1.5], "pressure_GPa": [0.57, 0.0, -0.55], "band_gap_eV": [5.543, 5.513, 5.48], "charge_-1": {"change_in_formation_energy_meV": [38, 0, -42], "mean_distance_from_Al_to_its_4_nearest_O_Å": [1.75, 1.751, 1.752]}, "charge_-2": {"change_in_formation_energy_meV": [22, 0, -28], "mean_distance_from_Al_to_its_4_nearest_O_Å": [1.749, 1.75, 1.751]}, "(-1/-2)_above_the_valence_band_eV": [3.116, 3.131, 3.145]}, "biaxial_strain_on_(0 0 1)": {"strain_%": [-2.0, -1.0, 0.0, 1.0, 2.0], "stress_GPa": [-1.51, -0.73, 0.0, 0.7, 1.36], "volume_change_per_unit_strain": 1.55, "band_gap_eV": [5.557, 5.546, 5.513, 5.474, 5.432], "rise_of_the_valence_top_beyond_its_mean_slope_meV": [26, 3, 0, 0, 0], "charge_-1": {"change_in_formation_energy_meV": [82, 53, 0, -60, -125], "mean_distance_from_Al_to_its_4_nearest_O_Å": [1.75, 1.75, 1.751, 1.752, 1.752]}, "charge_-2": {"change_in_formation_energy_meV": [36, 40, 0, -51, -107], "mean_distance_from_Al_to_its_4_nearest_O_Å": [1.749, 1.75, 1.75, 1.75, 1.751]}, "(-1/-2)_above_the_valence_band_eV": [3.086, 3.119, 3.131, 3.141, 3.149]}, "uniaxial_stress_along_[1 0 0]_unless_another_is_named": {"strain_%": [-1.0, 0.0, 1.0], "stress_GPa": [-0.52, 0.0, 0.54], "volume_change_per_unit_strain": 0.58, "band_gap_eV": [5.525, 5.513, 5.498], "charge_-1": {"direction": ["[0 1 0]", null, "[1 0 0]"], "change_in_formation_energy_meV": [14, 0, -31], "mean_distance_from_Al_to_its_4_nearest_O_Å": [1.752, 1.751, 1.752]}, "charge_-2": {"direction": ["[1 1 0]", null, "[1 0 0]"], "change_in_formation_energy_meV": [12, 0, -24], "mean_distance_from_Al_to_its_4_nearest_O_Å": [1.75, 1.75, 1.75]}, "(-1/-2)_above_the_valence_band_eV": [3.13, 3.131, 3.138]}}, "run_times": ["HSE06 relaxation and search for lower states of the perfect supercell, in the DFT code (126 atoms): 28 s on one H200.", "HSE06 relaxation and search for lower states, in the DFT code, 2 runs (126 atoms): 34 to 56 s each on one H100.", "HSE06 relaxations and searches for lower states under strain of the perfect supercell, in the DFT code, 5 runs (126 atoms): 38 to 70 s each on one H200.", "HSE06 relaxations and searches for lower states under strain, in the DFT code, 2 runs (126 atoms): 157 to 194 s each on one H100.", "DD-r²SCAN relaxation and search for lower states of the perfect supercell, in the DFT code (126 atoms): 34 s on one H200.", "DD-r²SCAN relaxation and search for lower states, in the DFT code, 2 runs (126 atoms): 39 to 74 s each on one H100.", "r²SCAN relaxation and search for lower states of the perfect supercell, in the DFT code (126 atoms): 163 s on 8 vCPUs (AMD EPYC).", "r²SCAN relaxation and search for lower states, in the DFT code, 2 runs (126 atoms): 243 to 281 s each on 8 vCPUs (AMD EPYC 9755)."]}